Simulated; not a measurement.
{"formula": "La4SiO8", "space_group": "Pnma", "property": "dielectric response", "method": {"name": "r²SCAN perturbation theory, at 0 K", "program": "dft", "known_error": "In our tests against measurements, in r²SCAN, electronic permittivities of main-group and closed-shell compounds were typically 4% too high (65 crystals), and static ones under 20 were 4% off (85, mostly measured at room temperature)."}, "notes": ["The indices and the reflectance, at normal incidence, hold well below the gap and above the vibrations, and the polarisability is by Clausius and Mossotti's relation. A single permittivity is a mean over directions, and the single index and the reflectance follow from the mean electronic permittivity. The principal indices are listed lowest first, and the birefringence is their spread.", "Tensors have x along a and y in the plane of a and b, and a Born tensor is that of the atom at its site's listed position, with a row for each direction of the field. An element's sites are numbered in the structure's order.", "The listed frequencies are harmonic, at Γ and transverse, with each degenerate set given once. Stability away from Γ wasn't calculated.", "The remaining notes are on the crystal's structure and ground state.", "The gap in r²SCAN is typically 20 to 30% too narrow, by our tests."], "structure": {"cell": {"a": 18.127, "b": 7.642, "c": 5.795}, "sites": [["La", "4c", 0.0095, 0.25, 0.0124], ["La", "4c", 0.2185, 0.25, 0.0275], ["La", "8d", 0.1053, 0.0085, 0.514], ["Si", "4c", 0.3082, 0.25, 0.4927], ["O", "4c", 0.1166, 0.25, 0.2592], ["O", "4c", 0.1246, 0.25, 0.7688], ["O", "4c", 0.3386, 0.25, 0.7605], ["O", "4c", 0.3764, 0.25, 0.3014], ["O", "8d", 0.0043, 0.5148, 0.26], ["O", "8d", 0.2409, 0.5747, 0.9328]], "relaxed_in": "r²SCAN", "starting_structure": "a guess, made by putting other elements into another crystal's structure, and relaxing or resizing it with learned potentials"}, "values": {"static_permittivity": 18.0, "electronic_permittivity": 3.91, "ionic_permittivity": 14.0, "refractive_index": 1.98, "principal_refractive_indices": [1.955, 1.975, 2.002], "birefringence": 0.048, "reflectance_below_the_gap": 0.108, "electronic_polarisability_Å3_per_formula_unit": 23.6, "static_permittivity_tensor": [[19.0, 0, 0], [0, 15.2, 0], [0, 0, 19.7]], "electronic_permittivity_tensor": [[3.9, 0, 0], [0, 3.82, 0], [0, 0, 4.01]], "born_charges_e": [{"site": "La1", "mean": 4.01, "tensor": [[3.44, 0, 0.01], [0, 4.35, 0], [-0.02, 0, 4.23]]}, {"site": "La2", "mean": 4.19, "tensor": [[4.54, 0, 0.07], [0, 3.64, 0], [0.01, 0, 4.4]]}, {"site": "La3", "mean": 4.0, "tensor": [[3.98, 0.15, 0.04], [0.25, 3.87, -0.07], [-0.04, -0.04, 4.14]]}, {"site": "Si", "mean": 3.16, "tensor": [[3.06, 0, 0], [0, 3.0, 0], [0.03, 0, 3.4]]}, {"site": "O1", "mean": -2.65, "tensor": [[-2.66, 0, 0.38], [0, -2.35, 0], [0.37, 0, -2.95]]}, {"site": "O2", "mean": -2.65, "tensor": [[-2.57, 0, -0.64], [0, -2.34, 0], [-0.62, 0, -3.04]]}, {"site": "O3", "mean": -2.22, "tensor": [[-2.04, 0, -0.24], [0, -1.82, 0], [-0.31, 0, -2.8]]}, {"site": "O4", "mean": -2.26, "tensor": [[-2.5, 0, 0.4], [0, -1.96, 0], [0.29, 0, -2.31]]}, {"site": "O5", "mean": -2.62, "tensor": [[-2.58, 0.25, -0.12], [0.38, -2.42, 0.19], [-0.07, 0.17, -2.85]]}, {"site": "O6", "mean": -2.17, "tensor": [[-2.04, 0.22, 0.17], [0.27, -2.72, 0.12], [0.07, 0.16, -1.75]]}], "infrared_active_frequencies_cm-1": [43, 69, 71, 91, 100, 113, 114, 120, 125, 125, 129, 146, 146, 162, 165, 174, 178, 184, 193, 202, 211, 213, 217, 220, 230, 265, 266, 279, 286, 289, 292, 311, 326, 332, 343, 361, 363, 366, 386, 388, 406, 455, 476, 490, 493, 504, 507, 523, 534, 542, 551, 562, 801, 802, 820, 833, 843, 870, 881], "permittivity_that_each_adds": [0.06, 0.01, 0.26, 0.02, 0.7, 0.04, 0.45, 0.02, 0.76, 0.96, 0.14, 1.83, 0.01, 0.52, 0.12, 1.87, 0.01, 0.33, 0.08, 0.22, 0.02, 0.01, 0.01, 0.04, 0.16, 0.01, 0.45, 0.48, 0.08, 1.58, 0.05, 0.88, 0.24, 0.0, 0.19, 0.0, 0.04, 0.21, 0.0, 0.0, 0.71, 0.1, 0.02, 0.0, 0.02, 0.0, 0.0, 0.01, 0.0, 0.0, 0.0, 0.0, 0.0, 0.01, 0.05, 0.07, 0.11, 0.04, 0.04], "other_optical_frequencies_cm-1": [42, 55, 58, 60, 81, 82, 86, 94, 105, 108, 113, 114, 115, 118, 122, 124, 127, 128, 129, 129, 137, 138, 142, 146, 151, 153, 169, 176, 180, 183, 183, 186, 187, 189, 190, 195, 197, 199, 215, 218, 219, 222, 223, 239, 270, 271, 273, 273, 274, 277, 278, 286, 291, 291, 311, 312, 313, 334, 355, 358, 359, 360, 374, 381, 390, 393, 398, 401, 401, 418, 425, 459, 463, 468, 477, 488, 491, 514, 516, 522, 530, 533, 535, 550, 562, 801, 803, 830, 835, 843, 869, 870, 871, 903], "highest_polar_longitudinal_frequency_cm-1": 904}, "ground_state": {"method": "r²SCAN", "program": "dft", "energy_above_hull_meV_per_atom": 0, "magnetic_order": "none"}, "notes_on_the_results": {"notes": ["Of the 14.0 that the ions add to the mean permittivity, 1.87 comes from the vibration at 174 cm⁻¹ (kinetic energy 59% O, 24% Si and 17% La), 1.83 from that at 146 cm⁻¹ (49% La, 38% O and 13% Si) and 1.58 from that at 289 cm⁻¹ (91% O). The lowest vibration that adds 0.1 or more is at 71 cm⁻¹ (67% La and 28% O), and adds 0.26. The polar vibrations' mean frequency, weighted by what each adds and taken over inverse squares, is 162 cm⁻¹. That leaves out those under 71 cm⁻¹, which together add only 0.07.", "The lowest optical vibration's kinetic energy is 85% La and 14% O, and the highest one's 56% O and 44% Si.", "The structure's symmetry forbids piezoelectricity."]}, "run_times": {"this_property": ["r²SCAN DFPT Γ-point phonons, permittivity and Born charges with their ground state (52 atoms, 12 k-points, further k-points of its own for the field's response): 3.9 min on 16 vCPUs (Intel Xeon)."]}}